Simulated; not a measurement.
{"formula": "La4MgSi3O13", "space_group": "P6_3", "property": "orbital make-up of the electronic states", "method": {"name": "r²SCAN, with Löwdin's projections of the states", "program": "our DFT code", "known_error": "In our tests on 61 crystals, our DFT code and VASP agreed within 0.05 eV on a centre and 1 point on a share nine times in ten, but another choice of orbitals often changes a share by 10 to 60% of itself, and typically moves a centre by 0.1 eV, or by 0.3 for an early metal's d and 0.7 for a metal's p."}, "notes": ["Our DFT code projects the states on free atoms' orbitals, made orthogonal by Löwdin's method, and our own script averages over energy, so counts and shares are approximate.", "A shell's centre is the mean energy of the middle 80% of its filled states, over all its element's atoms, and its marks are the means around their 10% and 90% points. Its count includes its share of the bonds, so a formally empty shell has one too.", "What a shell has below the lowest energy that is counted, as in the 2s bands of N, O and F, is left out, so its count can be short.", "Energies are from the valence-band top, and states are counted down to −12 eV. A shell may have gaps between its marks, so its centre is a mean and needn't be a level. Weight in a distant band can pull a mark far out, and the centre too.", "The shares of the highest filled and the lowest empty state are means over any states that are degenerate with them. Those within 0.3 eV can differ, since a flatter band nearby can outweigh that state.", "The rest of the states lies in shells that aren't named, such as most elements' outer s, or in no orbital, as between the atoms. At the lowest empty state it is so large that the named shells are a poor description. Most metals' empty p shells aren't projected on, so their neighbours' counts and shares take in part of that weight.", "The d shell of La is wide enough to take in part of the neighbours' states, so its weight in the filled states can be too high.", "The f shell of La is empty in the free atom, so its count is mixed in from other states, and its weight in the filled states depends much on the projection.", "r²SCAN puts the empty f levels of La too low, so their share of the lowest empty states can be too high.", "The remaining notes are on the crystal's structure and ground state.", "The gap in r²SCAN is typically 20 to 30% too narrow, by our tests."], "structure": {"cell": {"a": 9.561, "c": 6.989}, "sites": [["La", "2b", "1/3", "2/3", 0], ["La", "6c", 0.015, 0.244, 0.2535], ["Mg", "2b", "1/3", "2/3", 0.4952], ["Si", "6c", 0.0284, 0.4059, 0.7567], ["O", "2a", 0, 0, 0.3274], ["O", "6c", 0.0488, 0.2926, 0.5963], ["O", "6c", 0.1117, 0.38, 0.948], ["O", "6c", 0.1349, 0.5971, 0.707], ["O", "6c", 0.1631, 0.6615, 0.2866]], "relaxed_in": "r²SCAN", "starting_structure": "a guess, made by putting other elements into another crystal's structure, and relaxing or resizing it with learned potentials"}, "values": {"filled_shells": {"La 5d": {"electrons_per_atom": 1.1, "centre_eV": -2.34, "lower_mark_eV": -4.5, "upper_mark_eV": -0.7}, "La 4f": {"electrons_per_atom": 0.2, "centre_eV": -1.35, "lower_mark_eV": -3.8, "upper_mark_eV": -0.3}, "Si 3p": {"electrons_per_atom": 0.8, "centre_eV": -3.69, "lower_mark_eV": -4.3, "upper_mark_eV": -2.3}, "O 2p": {"electrons_per_atom": 5.0, "centre_eV": -1.98, "lower_mark_eV": -4.4, "upper_mark_eV": -0.4}}, "shares_within_0.3_eV_of_the_valence_band_top_percent": {"O 2p": 90, "La 5d": 3, "La 4f": 2, "the rest": 4}, "shares_within_0.3_eV_of_the_conduction_band_bottom_percent": {"La 4f": 64, "La 5d": 20, "O 2p": 3, "Si 3p": 2, "the rest": 11}, "shares_of_the_highest_filled_state_percent": {"O 2p": 91, "La 5d": 4, "La 4f": 3, "the rest": 2}, "shares_of_the_lowest_empty_state_percent": {"La 4f": 37, "La 5d": 13, "Si 3p": 2, "O 2p": 2, "the rest": 45}}, "ground_state": {"method": "r²SCAN", "program": "our DFT code", "energy_above_hull_meV_per_atom": 0, "magnetic_order": "none"}, "run_times": {"this_property": ["Our DFT code, r²SCAN single point with density of states (42 atoms, 36 k-points, 392-point k-mesh for the density of states): 1.9 min on 16 vCPUs (AMD EPYC)."]}}